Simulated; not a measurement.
{"formula": "Li4RaP2", "space_group": "R-3m", "property": "band gap", "method": {"name": "HSE06, without phonons or spin–orbit coupling, but for the values that name the coupling", "program": "dft", "known_error": "In our tests on 150 semiconductors to which it gave 1 to 4 eV, HSE06 missed the measured gap by 0.3 eV on average, and was up to about 1 eV too narrow in ionic ones."}, "notes": ["The change that spin–orbit coupling makes to the gap is from HSE06 made self-consistent with it.", "Coordinates of k are in the reciprocal axes of the conventional cell.", "The remaining notes are on the crystal's structure and ground state.", "Nearly all the compounds of Ra from which the hull is built are copies of like elements' compounds, so a missing competing phase is likelier than usual."], "structure": {"cell": {"a": 4.391, "c": 25.132}, "sites": [["Li", "6c", 0, 0, 0.1389], ["Li", "6c", 0, 0, 0.4367], ["Ra", "3a", 0, 0, 0], ["P", "6c", 0, 0, 0.2399]], "relaxed_in": "r²SCAN", "starting_structure": "a guess, made by putting other elements into another crystal's structure, with its cell estimated from like compounds, by learned potentials and a fit to DFT's volumes"}, "values": {"band_gap_eV": 1.31, "gap_type": "indirect", "valence_top_at": "Γ", "conduction_bottom_at": "zone-boundary point k = (0, 0.5, 1)", "least_direct_gap_eV": 1.74, "least_direct_gap_at": "Γ", "band_gap_with_spin_orbit_eV": 1.29, "least_direct_gap_with_spin_orbit_eV": 1.72}, "ground_state": {"method": "r²SCAN", "program": "dft", "energy_above_hull_meV_per_atom": 0, "band_gap_eV": 1.03, "band_gap_with_spin_orbit_eV": 1.02, "magnetic_order": "none"}, "run_times": {"this_property": ["HSE06 single point with band energies (7 atoms, 108 k-points, bands at 4 k-points): 12 s on 16 vCPUs (AMD EPYC).", "HSE06 single point (7 atoms, 32 k-points): 6 s on 16 vCPUs (AMD EPYC).", "HSE06+SOC single point (7 atoms, 32 k-points): 82 s on 16 vCPUs (AMD EPYC).", "Together these used 27 vCPU-minutes."]}}